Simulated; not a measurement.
{"formula": "Zr9W4Ni", "space_group": "P6_3/mmc", "property": "plasma frequency and Fermi velocity", "method": {"name": "r²SCAN", "program": "The DFT code and BoltzTraP2 26.3.1", "known_error": "In our tests on 28 metals, its plasma frequencies missed the measured ones by 13% in the median and were mostly too high, most of all in the magnets Fe and FeSn, at 1.7 and 2.6 times the measured."}, "notes": ["BoltzTraP2 interpolated the bands from 576 irreducible k-points. The sums over the Fermi surface are at 300 K, without spin–orbit coupling. The plasma frequency is Drude's, unscreened. All electrons are taken to have one mean free path λ, which isn't calculated. Correlations that make electrons heavier are left out."], "values": {"plasma_frequency_eV": 1.92, "rms_fermi_velocity_1e5_m_per_s": 1.78, "resistivity_times_mean_free_path_1e-16_ohm_m2": 26.0, "lowest_plasma_frequency_eV": 1.84, "highest_plasma_frequency_eV": 2.07, "resistivity_times_mean_free_path_along_best_axis_1e-16_ohm_m2": 22.3, "resistivity_times_mean_free_path_along_worst_axis_1e-16_ohm_m2": 28.5}, "structure": {"cell": {"a": 8.802, "c": 8.48}, "sites": [["Zr", "6h", 0.5428, 0.0856, 0.25], ["Zr", "12k", 0.199, 0.398, 0.0587], ["W", "2a", 0, 0, 0], ["W", "6h", 0.89, 0.78, 0.25], ["Ni", "2c", "1/3", "2/3", 0.25]], "relaxed_in": "r²SCAN", "starting_structure": "a guess, made by putting other elements into another crystal's structure, and relaxing or resizing it with learned potentials"}, "ground_state": {"method": "r²SCAN", "program": "dft", "energy_above_hull_meV_per_atom": 23, "magnetic_order": "none"}, "notes_on_the_results": {"notes": ["The plasma frequency is 1.84 eV in the ab plane and 2.07 along c, with a root mean square of 1.92. On their own k-mesh, these sums have 0.90 states per eV and atom at the Fermi level.", "The resistivity times λ is 28.5 × 10⁻¹⁶ Ω m² in the ab plane and 22.3 along c, with a harmonic mean of 26.0."]}, "run_times": {"this_property": ["r²SCAN single point with band energies, 10 runs (28 atoms, 5×5×5 k-mesh): from 21 s (bands at 24 k-points) to 2.3 min (bands at 320 k-points) on 16 vCPUs, summing to 13 min.", "BoltzTraP2, band interpolation and Boltzmann transport, 5 runs (28 atoms): from 4 s (18 bands, 24 irreducible k-points) to 13 s (18 bands, 576 irreducible k-points) on 4 vCPUs (AMD EPYC), summing to 33 s.", "Together these used 3.4 vCPU-hours."]}}